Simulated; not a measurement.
{"series": "Responses to fields and strains: ZnS with 16 X on cation sites, in a cell of 48 formula units, stress-free", "what_changes": "the element X", "about": "These values are gathered from the members' own records, and the series may have further members that aren't given here. A pair of members is compared in the methods that have both. The methods disagree on it if two put it in opposite orders, each by more than any stated margin, and it's otherwise too close to tell if one is within that margin. Signs are counted likewise. A percentage is null where the mean size is within the margin. Agreement between methods doesn't show that they're right.", "quantities": [{"quantity": "the wurtzite phase's static permittivity along c", "methods_and_checks": ["DFT, for one domain at 0 K, from structures that the learned potential PET-MAD proposed. Each functional has its own relaxations. This quantity wasn't checked against measurements in BeO or ZnS."], "members": [{"member": "Mg", "r²SCAN+rVV10": 7.99, "r²SCAN": 8.08, "PBEsol": 8.55, "LDA": 8.37, "HSE06": 8.01}, {"member": "Ca", "r²SCAN+rVV10": 10.64, "r²SCAN": 10.58, "PBEsol": 11.35, "LDA": 11.48, "HSE06": 10.3}, {"member": "Cd", "r²SCAN+rVV10": 8.97, "r²SCAN": 9.12, "PBEsol": 9.62, "LDA": 9.4, "HSE06": 8.91}], "agreement": {"margin": 0.05, "all methods": {"on_each_member's_sign": {"agree": 3, "disagree": 0}, "on_each_pair's_order": {"agree": 3, "disagree": 0}}, "r²SCAN against r²SCAN+rVV10": {"on_each_member's_sign": {"agree": 3, "disagree": 0}, "on_each_pair's_order": {"agree": 3, "disagree": 0}, "mean_difference": 0.06, "mean_absolute_difference_as_percent_of_the_mean_size": 1.1, "mean_absolute_difference_in_changes_between_members_as_percent_of_their_mean_size": 7.9}, "PBEsol against r²SCAN+rVV10": {"on_each_member's_sign": {"agree": 3, "disagree": 0}, "on_each_pair's_order": {"agree": 3, "disagree": 0}, "mean_difference": 0.64, "mean_absolute_difference_as_percent_of_the_mean_size": 7.0, "mean_absolute_difference_in_changes_between_members_as_percent_of_their_mean_size": 5.7}, "LDA against r²SCAN+rVV10": {"on_each_member's_sign": {"agree": 3, "disagree": 0}, "on_each_pair's_order": {"agree": 3, "disagree": 0}, "mean_difference": 0.55, "mean_absolute_difference_as_percent_of_the_mean_size": 6.0, "mean_absolute_difference_in_changes_between_members_as_percent_of_their_mean_size": 17.4}, "HSE06 against r²SCAN+rVV10": {"on_each_member's_sign": {"agree": 3, "disagree": 0}, "on_each_pair's_order": {"agree": 3, "disagree": 0}, "mean_difference": -0.127, "mean_absolute_difference_as_percent_of_the_mean_size": 1.5, "mean_absolute_difference_in_changes_between_members_as_percent_of_their_mean_size": 13.6}}}, {"quantity": "the wurtzite phase's e33, in C/m²", "methods_and_checks": ["DFT, for one domain at 0 K, from structures that the learned potential PET-MAD proposed. Each functional has its own relaxations. This quantity wasn't checked against measurements in BeO or ZnS."], "members": [{"member": "Mg", "r²SCAN+rVV10": 0.37, "r²SCAN": 0.33, "PBEsol": 0.36, "LDA": 0.38, "HSE06": 0.32}, {"member": "Ca", "r²SCAN+rVV10": 0.98, "r²SCAN": 1.06, "PBEsol": 0.99, "LDA": 0.99, "HSE06": 1.09}, {"member": "Cd", "r²SCAN+rVV10": 0.33, "r²SCAN": 0.28, "PBEsol": 0.27, "LDA": 0.3, "HSE06": 0.25}], "agreement": {"margin": 0.015, "all methods": {"on_each_member's_sign": {"agree": 3, "disagree": 0}, "on_each_pair's_order": {"agree": 3, "disagree": 0}}, "r²SCAN against r²SCAN+rVV10": {"on_each_member's_sign": {"agree": 3, "disagree": 0}, "on_each_pair's_order": {"agree": 3, "disagree": 0}, "mean_difference": -0.00333, "mean_absolute_difference_as_percent_of_the_mean_size": 10.1, "mean_absolute_difference_in_changes_between_members_as_percent_of_their_mean_size": 20.0}, "PBEsol against r²SCAN+rVV10": {"on_each_member's_sign": {"agree": 3, "disagree": 0}, "on_each_pair's_order": {"agree": 3, "disagree": 0}, "mean_difference": -0.02, "mean_absolute_difference_as_percent_of_the_mean_size": 4.8, "mean_absolute_difference_in_changes_between_members_as_percent_of_their_mean_size": 10.8}, "LDA against r²SCAN+rVV10": {"on_each_member's_sign": {"agree": 3, "disagree": 0}, "on_each_pair's_order": {"agree": 3, "disagree": 0}, "mean_difference": -0.00333, "mean_absolute_difference_as_percent_of_the_mean_size": 3.0, "mean_absolute_difference_in_changes_between_members_as_percent_of_their_mean_size": 6.2}, "HSE06 against r²SCAN+rVV10": {"on_each_member's_sign": {"agree": 3, "disagree": 0}, "on_each_pair's_order": {"agree": 3, "disagree": 0}, "mean_difference": -0.00667, "mean_absolute_difference_as_percent_of_the_mean_size": 14.3, "mean_absolute_difference_in_changes_between_members_as_percent_of_their_mean_size": 29.2}}}, {"quantity": "the wurtzite phase's d33 with its plane clamped, in pm/V", "methods_and_checks": ["DFT, for one domain at 0 K, from structures that the learned potential PET-MAD proposed. Each functional has its own relaxations. This quantity wasn't checked against measurements in BeO or ZnS."], "members": [{"member": "Mg", "r²SCAN+rVV10": 2.91, "r²SCAN": 2.63, "PBEsol": 2.97, "LDA": 2.93, "HSE06": 2.67}, {"member": "Ca", "note": "Its own record lists a doubt. The wurtzite phase's softest strain has a modulus of 6 GPa in r²SCAN+rVV10, 13 GPa in r²SCAN, 2 GPa in PBEsol, 15 GPa in LDA and 15 GPa in HSE06, so the constants d that involve it are uncertain.", "r²SCAN+rVV10": 18.14, "r²SCAN": 16.36, "PBEsol": 20.45, "LDA": 13.47, "HSE06": 18.1}, {"member": "Cd", "r²SCAN+rVV10": 2.58, "r²SCAN": 2.22, "PBEsol": 2.15, "LDA": 2.14, "HSE06": 2.03}], "agreement": {"margin": 0.05, "all methods": {"on_each_member's_sign": {"agree": 3, "disagree": 0}, "on_each_pair's_order": {"agree": 3, "disagree": 0}}, "r²SCAN against r²SCAN+rVV10": {"on_each_member's_sign": {"agree": 3, "disagree": 0}, "on_each_pair's_order": {"agree": 3, "disagree": 0}, "mean_difference": -0.807, "mean_absolute_difference_as_percent_of_the_mean_size": 10.2, "mean_absolute_difference_in_changes_between_members_as_percent_of_their_mean_size": 9.6}, "PBEsol against r²SCAN+rVV10": {"on_each_member's_sign": {"agree": 3, "disagree": 0}, "on_each_pair's_order": {"agree": 3, "disagree": 0}, "mean_difference": 0.647, "mean_absolute_difference_as_percent_of_the_mean_size": 11.8, "mean_absolute_difference_in_changes_between_members_as_percent_of_their_mean_size": 17.6}, "LDA against r²SCAN+rVV10": {"on_each_member's_sign": {"agree": 3, "disagree": 0}, "on_each_pair's_order": {"agree": 3, "disagree": 0}, "mean_difference": -1.7, "mean_absolute_difference_as_percent_of_the_mean_size": 21.7, "mean_absolute_difference_in_changes_between_members_as_percent_of_their_mean_size": 30.1}, "HSE06 against r²SCAN+rVV10": {"on_each_member's_sign": {"agree": 3, "disagree": 0}, "on_each_pair's_order": {"agree": 3, "disagree": 0}, "mean_difference": -0.277, "mean_absolute_difference_as_percent_of_the_mean_size": 3.5, "mean_absolute_difference_in_changes_between_members_as_percent_of_their_mean_size": 3.3}}}, {"quantity": "the wurtzite phase's thickness coupling kt², in %", "methods_and_checks": ["DFT, for one domain at 0 K, from structures that the learned potential PET-MAD proposed. Each functional has its own relaxations. This quantity wasn't checked against measurements in BeO or ZnS."], "members": [{"member": "Mg", "r²SCAN+rVV10": 1.5, "r²SCAN": 1.2, "PBEsol": 1.4, "LDA": 1.5, "HSE06": 1.2}, {"member": "Ca", "r²SCAN+rVV10": 15.9, "r²SCAN": 15.6, "PBEsol": 16.8, "LDA": 11.6, "HSE06": 17.8}, {"member": "Cd", "r²SCAN+rVV10": 1.1, "r²SCAN": 0.8, "PBEsol": 0.7, "LDA": 0.8, "HSE06": 0.6}], "agreement": {"margin": 0.15, "all methods": {"on_each_member's_sign": {"agree": 3, "disagree": 0}, "on_each_pair's_order": {"agree": 3, "disagree": 0}}, "r²SCAN against r²SCAN+rVV10": {"on_each_member's_sign": {"agree": 3, "disagree": 0}, "on_each_pair's_order": {"agree": 3, "disagree": 0}, "mean_difference": -0.3, "mean_absolute_difference_as_percent_of_the_mean_size": 4.9, "mean_absolute_difference_in_changes_between_members_as_percent_of_their_mean_size": 0.0}, "PBEsol against r²SCAN+rVV10": {"on_each_member's_sign": {"agree": 3, "disagree": 0}, "on_each_pair's_order": {"agree": 3, "disagree": 0}, "mean_difference": 0.133, "mean_absolute_difference_as_percent_of_the_mean_size": 7.6, "mean_absolute_difference_in_changes_between_members_as_percent_of_their_mean_size": 8.8}, "LDA against r²SCAN+rVV10": {"on_each_member's_sign": {"agree": 3, "disagree": 0}, "on_each_pair's_order": {"agree": 3, "disagree": 0}, "mean_difference": -1.53, "mean_absolute_difference_as_percent_of_the_mean_size": 24.9, "mean_absolute_difference_in_changes_between_members_as_percent_of_their_mean_size": 29.1}, "HSE06 against r²SCAN+rVV10": {"on_each_member's_sign": {"agree": 3, "disagree": 0}, "on_each_pair's_order": {"agree": 3, "disagree": 0}, "mean_difference": 0.367, "mean_absolute_difference_as_percent_of_the_mean_size": 14.6, "mean_absolute_difference_in_changes_between_members_as_percent_of_their_mean_size": 16.2}}}, {"quantity": "the wurtzite phase's C33, in GPa", "methods_and_checks": ["DFT, for one domain at 0 K, from structures that the learned potential PET-MAD proposed. Each functional has its own relaxations. This quantity wasn't checked against measurements in BeO or ZnS."], "members": [{"member": "Mg", "r²SCAN+rVV10": 128.0, "r²SCAN": 126.0, "PBEsol": 121.0, "LDA": 131.0, "HSE06": 121.0}, {"member": "Ca", "r²SCAN+rVV10": 54.0, "r²SCAN": 65.0, "PBEsol": 49.0, "LDA": 73.0, "HSE06": 60.0}, {"member": "Cd", "r²SCAN+rVV10": 129.0, "r²SCAN": 126.0, "PBEsol": 127.0, "LDA": 139.0, "HSE06": 122.0}], "agreement": {"margin": 1.5, "all methods": {"on_each_member's_sign": {"agree": 3, "disagree": 0}, "on_each_pair's_order": {"agree": 2, "disagree": 0, "too_close_to_tell": 1}}, "r²SCAN against r²SCAN+rVV10": {"on_each_member's_sign": {"agree": 3, "disagree": 0}, "on_each_pair's_order": {"agree": 2, "disagree": 0, "too_close_to_tell": 1}, "mean_difference": 2.0, "mean_absolute_difference_as_percent_of_the_mean_size": 5.1, "mean_absolute_difference_in_changes_between_members_as_percent_of_their_mean_size": 18.7}, "PBEsol against r²SCAN+rVV10": {"on_each_member's_sign": {"agree": 3, "disagree": 0}, "on_each_pair's_order": {"agree": 2, "disagree": 0, "too_close_to_tell": 1}, "mean_difference": -4.67, "mean_absolute_difference_as_percent_of_the_mean_size": 4.5, "mean_absolute_difference_in_changes_between_members_as_percent_of_their_mean_size": 6.7}, "LDA against r²SCAN+rVV10": {"on_each_member's_sign": {"agree": 3, "disagree": 0}, "on_each_pair's_order": {"agree": 2, "disagree": 0, "too_close_to_tell": 1}, "mean_difference": 10.7, "mean_absolute_difference_as_percent_of_the_mean_size": 10.3, "mean_absolute_difference_in_changes_between_members_as_percent_of_their_mean_size": 21.3}, "HSE06 against r²SCAN+rVV10": {"on_each_member's_sign": {"agree": 3, "disagree": 0}, "on_each_pair's_order": {"agree": 2, "disagree": 0, "too_close_to_tell": 1}, "mean_difference": -2.67, "mean_absolute_difference_as_percent_of_the_mean_size": 6.4, "mean_absolute_difference_in_changes_between_members_as_percent_of_their_mean_size": 17.3}}}]}